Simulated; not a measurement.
{"formula": "La3NiSiS7", "space_group": "P1", "property": "magnetic ground state among collinear orders", "method": {"name": "r²SCAN", "program": "dft", "known_error": "On insulators without a U in our tests, it told rightly whether a magnet has a net moment or is an antiferromagnet in 124 of 135, missed measured ordered moments by 0.4 μB on average, and gave an order to 9 of 22 that really have none. Its competing phases and elements may have used any of our builds. Put on one zero, their energies agreed within 0.13 meV per atom in nine of ten, but about one magnetic run in fifty ended in another state."}, "notes": ["The moments are spins alone, and a site's is that within a sphere whose radius is about 0.4 of its atom's shortest bond.", "A label such as Ni1 counts that element's sites, in the structure's order."], "caution": "Some of these results are doubtful; see the notes after them.", "values": {"magnetic_order": "antiferromagnetic", "kind_of_order_is_decided_in_this_method": true, "net_moment_μB_per_formula_unit": 0.0, "site_moments_μB": {"Ni1": [1.01, -1.01], "Ni2": [0.74, -0.74], "S1": [0.04, -0.04]}, "list_of_orders_from_another_structure_or_filling": [{"order": "spins opposed in none of the Ni–Ni pairs at 2.91 Å and 2/3 at 10.37 Å", "energy_meV_per_magnetic_atom": -69}, {"order": "the ground state's order (spins opposed in half of the Ni–Ni pairs at 2.91 Å and 2/3 at 10.37 Å)", "energy_meV_per_magnetic_atom": -58}, {"order": "parallel spins", "energy_meV_per_magnetic_atom": 0}, {"order": "spins opposed in all of the Ni–Ni pairs at 2.91 Å and 2/3 at 10.37 Å", "energy_meV_per_magnetic_atom": 8.4}]}, "structure": {"cell": {"a": 5.832, "b": 10.36, "c": 10.36, "alpha": 60.12, "beta": 89.91, "gamma": 89.92}, "sites": [["La", "1a", 0, 0, 0], ["La", "1a", 0.0001, 0.485, 0.1128], ["La", "1a", 0.0032, 0.8904, 0.594], ["La", "1a", 0.5048, 0.2474, 0.4679], ["La", "1a", 0.5047, 0.3573, 0.8814], ["La", "1a", 0.5053, 0.7705, 0.3597], ["Ni", "1a", 0.0641, 0.1262, 0.2314], ["Ni", "1a", 0.4939, 0.125, 0.2377], ["Si", "1a", 0.4143, 0.7918, 0.9031], ["Si", "1a", 0.9209, 0.4582, 0.5702], ["S", "1a", 0.0179, 0.2064, 0.3947], ["S", "1a", 0.0189, 0.2886, 0.9895], ["S", "1a", 0.0199, 0.8812, 0.3219], ["S", "1a", 0.2768, 0.651, 0.8269], ["S", "1a", 0.2766, 0.7161, 0.1203], ["S", "1a", 0.2777, 0.009, 0.7623], ["S", "1a", 0.2806, 0.4581, 0.5694], ["S", "1a", 0.5136, 0.0416, 0.0755], ["S", "1a", 0.5144, 0.3709, 0.1523], ["S", "1a", 0.5154, 0.9626, 0.4824], ["S", "1a", 0.7749, 0.7916, 0.903], ["S", "1a", 0.7806, 0.5987, 0.6466], ["S", "1a", 0.7824, 0.2409, 0.71], ["S", "1a", 0.7825, 0.5345, 0.353]], "relaxed_in": "r²SCAN", "starting_structure": "a guess, made by putting other elements into another crystal's structure, and relaxing or resizing it with learned potentials"}, "ground_state": {"method": "r²SCAN", "program": "dft", "energy_above_hull_meV_per_atom": 13}, "notes_on_the_results": {"notes": ["By their coarse meshes of k-points, the list's energies can be several meV off.", "The crystal's relaxation began in space group P6_3 with 24 atoms in the primitive cell, and didn't keep that symmetry.", "Spins are parallel out to 2.51 Å, and opposed in all of the Ni1–Ni2 pairs at 3.33 Å. The spins form (1 −1 0) layers 2.1 to 2.8 Å apart, two up and two down.", "This is the lowest state found from 11 collinear starts. The list's distances and energies, per Ni, are from rougher runs with fewer k-points, on the structure to which parallel spins first relaxed. With the two compared states relaxed and with the full k-points, this state lies 6.7 meV per Ni below parallel spins. The order that is lowest in the list ends 50 meV per Ni above this one. The list leaves out further states, from +18.8 up. In the list, the states at −69 and 0 are metals.", "Parallel spins gain 119 meV per Ni on leaving the crystal's symmetry, under which the electrons share a degenerate level's orbitals equally. That comes from filling some of those orbitals rather than others, together with the distortion, and mostly from the filling if the atoms hardly move. The comparison of the orders allows for it.", "The list is from before parallel spins gained 119 meV per Ni, so its differences hold much of that gain, and aren't couplings of the spins.", "Without a U, the gap in r²SCAN of a compound with moments on an open d shell can be several times too narrow."]}}